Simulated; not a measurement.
{"step": "CHCHCC* → C2H2* + C2*", "face": "Mo(111)", "method": "r²SCAN+rVV10 single points in two plane-wave PAW programs, our DFT code and VASP 6.6.1 (at 600 eV, mostly on its GW or hard potentials, with real-space projectors and from a rough start in RPBE), on a saddle and the minima on its two sides, as rev-vdW-DF2 made them from a learned potential's path. They share the slab of 84 atoms, the k-mesh and the smearing. Both values are without spin, so that they can be compared. rev-vdW-DF2 found no moment at the saddle, though r²SCAN may have a lower, magnetic state. The minima needn't be the lowest states of the reactants and products, and a star marks what is adsorbed. This tests the programs, and says nothing of the functional's own error.", "bonded": {"before": "C to 4 Mo (×2); C to 1 Mo; C to 3 Mo", "top": "C to 4 Mo (×2); C to 2 Mo (×2)", "after": "C to 4 Mo (×2); C to 2 Mo (×2)"}, "top_above_the_minimum_before_it_eV": {"our DFT code": 0.554, "VASP": 0.555, "difference": "0.001 eV, 0.2% of their mean size"}, "top_above_the_minimum_after_it_eV": {"our DFT code": 0.815, "VASP": 0.816, "difference": "0.001 eV, 0.1% of their mean size"}, "run_times": ["r²SCAN+rVV10 single point on a slab in our DFT code, with a search for lower electronic states, 3 runs (90 atoms): 218 to 395 s each on 16 vCPUs (AMD EPYC, Intel Xeon)."]}